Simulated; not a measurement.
{"property": "how strain changes a point defect's energies", "host": "monoclinic HfO2", "formula": "HfO2", "defect": "Al on a site of Hf paired with Sr on a site of Hf", "symbol": "Al_Hf–Sr_Hf", "method": "Plane-wave PAW DFT, in a supercell of 144 sites with one k-point away from Γ, Gaussian smearing of 0.01 eV and no symmetry, at 0 K and without vibrations, dispersion or spin–orbit coupling. Each charge starts from its own lowest site, structure and spin, which a search of many sites, rebonded shapes and random moves had found in r²SCAN and HSE06, without strain and with an older build. HSE06 relaxed the atoms to 0.005 eV/Å without strain, and to 0.01 at each strain of the series. DD-r²SCAN and r²SCAN each moved the atoms again, without strain. Each method has its own lattice and elastic constants, and its cutoff's middle is 510 eV in HSE06, 570 eV in DD-r²SCAN and 570 eV in r²SCAN. DD-r²SCAN is a dielectric-dependent global hybrid on r²SCAN, whose 22.0% of exact exchange is the inverse of r²SCAN's optical permittivity. Each relaxed cell was searched for lower electronic states. A strained one starts from the unstrained structure and magnetic order, so another form may come lower under strain. Dipoles come from the stress less the perfect supercell's, averaged over the defect's own symmetry. Charged formation energies have Kumagai and Oba's correction, with r²SCAN's static permittivity and its slope in the strain. Their dipoles take the band edge's own slope, in place of the program's estimated offset.", "known_error": "Against measurements, and as a share of their mean size, HSE06 missed the volumes of 12 dopants in Si, Ge, GaAs and diamond by 20% on average, the pressure shifts of 16 levels in Si, Ge, GaAs and InP by 19%, and the traceless dipoles of 6 defects in Si and diamond by 26%, with every clear sign right. Most of those levels' shifts are largely the band's own. No other host was checked, and so no oxide or nitride.", "definitions": "Strain and stress are positive in tension. The conventional cell's a lies along x and its b in the plane of x and y, and tensors are listed as xx, yy, zz, yz, xz and xy. The elastic dipole is minus the formation energy's slope in the strain, with the atoms' chemical potentials fixed. The relaxation volume is that energy's slope in the pressure, where 1 Å³ is 6.24 meV/GPa. It's the crystal's change of volume at a fixed number of sites. An atom's listed neighbours are only its nearest, and may leave out bonds that are over about a tenth longer. A charged defect's values depend on where its electrons go, and have the Fermi level tied to the valence band's top unless they name the conduction band. Where a strain splits either edge, dipoles and slopes take its mean, while the series takes the highest valence state and the lowest conduction one. Under biaxial strain the crystal is a film on the named plane with a free face, and under uniaxial stress a bar along the named direction with free sides, both by linear elasticity. The values hold only for the printed form and its copies under the host's symmetry. Any form on an unlike site or along an unlike bond wasn't strained, though it can lie close in energy and have slopes of the other sign.", "notes": ["By the search it can also take the charge -1, 0 and +1, at which it wasn't strained."], "host_crystal": {"space_group": "P2_1/c", "a_b_c_Å": {"HSE06": [5.127, 5.174, 5.302], "DD-r²SCAN": [5.102, 5.164, 5.274], "r²SCAN": [5.113, 5.182, 5.295]}, "β_in_HSE06_degrees": 99.6, "volume_per_atom_Å3": {"HSE06": 11.56, "DD-r²SCAN": 11.42, "r²SCAN": 11.53}, "bulk_modulus_GPa": {"HSE06": 209, "DD-r²SCAN": 202, "r²SCAN": 195}, "elastic_constants_in_HSE06_GPa": {"C11": 358, "C12": 180, "C13": 107, "C15": 45, "C22": 421, "C23": 174, "C25": -9, "C33": 305, "C35": 2, "C44": 97, "C46": -11, "C55": 101, "C66": 141}, "band_gap_eV": {"HSE06": 5.72, "DD-r²SCAN": 6.59, "r²SCAN": 4.59}, "gap_under_pressure_meV_per_GPa": {"HSE06": 0.4, "DD-r²SCAN": 7.8, "r²SCAN": 5.4}, "dipole_to_add_per_unit_charge_for_the_conduction_band_in_HSE06_eV": [0.9, 1.7, -2.1, 0.0, -2.7, 0.0]}, "states": [{"charge": -3, "net_spin_μB": 0, "structure_in_HSE06": {"point_group_within_0.1_Å": "1", "in_words": "One Al has 5 O at 1.80 to 2.05 Å, and lies 0.28 Å from a site of Hf, which in the perfect crystal has 7 neighbours at a mean 2.15 Å. One Sr has 7 O at 2.28 to 2.56 Å and 1 Hf at 3.25 Å, and lies 0.27 Å from a site of Hf, which in the perfect crystal has 7 neighbours at a mean 2.15 Å. The host's other largest moves are O by 0.54 Å and O by 0.50 Å.", "nearest_atoms_Å": ["Al -1.30 -1.29 0.26", "Sr 1.30 1.29 -0.27", "O -0.69 0.09 -0.72", "O 0.28 -2.24 0.42", "O -0.67 -0.48 1.92", "O -2.45 -2.63 1.27", "O -2.08 -2.42 -1.25", "O 0.27 3.20 0.43", "O 2.28 -0.17 1.25", "O 0.61 2.15 -2.38", "O 2.71 -0.21 -1.59", "O 2.68 2.59 1.42", "O 3.14 2.64 -1.42", "O -2.91 0.15 -1.83", "Hf -1.04 0.95 -2.49"]}, "Bader_charges_and_volumes_in_HSE06": "Al +2.58 e and 3.5 Å³; Sr +1.59 e and 14.4 Å³; the perfect host's Hf +2.77 e and 9.8 Å³; the perfect host's O -1.39 e and 12.5 Å³", "elastic_dipole_eV": {"HSE06": [23.8, 5.8, 8.7, 0.3, 4.5, -8.0], "DD-r²SCAN": [25.9, 5.4, 12.4, 0.3, 4.2, -8.3], "r²SCAN": [25.0, 5.6, 11.5, 0.3, 4.5, -7.8]}, "relaxation_volume_Å3": {"HSE06": 10.5, "DD-r²SCAN": 13.2, "r²SCAN": 12.9}, "relaxation_volume_with_the_Fermi_level_at_the_conduction_band_Å3": {"HSE06": 10.3, "DD-r²SCAN": 9.5, "r²SCAN": 10.3}, "slopes_of_the_formation_energy": {"meV_per_%_of_biaxial_strain": {"(0 0 1)": {"HSE06": -201, "DD-r²SCAN": -183, "r²SCAN": -183}}, "meV_per_%_of_strain_under_uniaxial_stress": {"[1 0 0]": {"HSE06": -184, "DD-r²SCAN": -207, "r²SCAN": -195}}}}], "agreement_of_the_methods": "Each of the defect's volumes and slopes has 3 methods. Of the 4 that aren't close to zero, they agree on every sign, and their range is a median 10% of the largest size.", "series_in_HSE06": {"hydrostatic_pressure": {"volume_change_%": [-1.5, 0.0, 1.5], "pressure_GPa": [3.05, 0.0, -3.16], "band_gap_eV": [5.732, 5.718, 5.723], "charge_-3": {"change_in_formation_energy_meV": [228, 0, -186], "mean_distance_from_Al_to_its_3_nearest_O_Å": [1.864, 1.869, 1.876], "mean_distance_from_Sr_to_its_6_nearest_O_Å": [2.376, 2.39, 2.404]}}, "biaxial_strain_on_(0 0 1)": {"strain_%": [-2.0, -1.0, 0.0, 1.0, 2.0], "stress_GPa": [-8.91, -4.41, 0.0, 4.24, 8.28], "volume_change_per_unit_strain": 1.08, "band_gap_eV": [5.882, 5.782, 5.718, 5.67, 5.63], "rise_of_the_valence_top_beyond_its_mean_slope_meV": [-37, -8, 0, -7, -28], "charge_-3": {"change_in_formation_energy_meV": [447, 210, 0, -197, -388], "mean_distance_from_Al_to_its_3_nearest_O_Å": [1.865, 1.867, 1.869, 1.87, 1.871], "mean_distance_from_Sr_to_its_6_nearest_O_Å": [2.369, 2.379, 2.39, 2.402, 2.415]}}, "uniaxial_stress_along_[1 0 0]": {"strain_%": [-1.0, 0.0, 1.0], "stress_GPa": [-2.48, 0.0, 2.59], "volume_change_per_unit_strain": 0.49, "band_gap_eV": [5.737, 5.718, 5.7], "charge_-3": {"change_in_formation_energy_meV": [184, 0, -186], "mean_distance_from_Al_to_its_3_nearest_O_Å": [1.87, 1.869, 1.868], "mean_distance_from_Sr_to_its_6_nearest_O_Å": [2.386, 2.39, 2.394]}}}, "run_times": ["HSE06 relaxation and search for lower states of the perfect supercell, in the DFT code (144 atoms): 42 s on one H200.", "HSE06 relaxation and search for lower states, in the DFT code (144 atoms): 47 s on one H100.", "HSE06 relaxations and searches for lower states under strain of the perfect supercell, in the DFT code, 2 runs (144 atoms): 76 to 92 s each on one H200.", "HSE06 relaxations and searches for lower states under strain of the perfect supercell, in the DFT code (144 atoms): 138 s on one H100.", "HSE06 relaxations and searches for lower states under strain, in the DFT code (144 atoms): 281 s on one H100.", "DD-r²SCAN relaxation and search for lower states of the perfect supercell, in the DFT code (144 atoms): 56 s on one H200.", "DD-r²SCAN relaxation and search for lower states, in the DFT code (144 atoms): 71 s on one H100.", "r²SCAN relaxation and search for lower states of the perfect supercell, in the DFT code (144 atoms): 178 s on 16 vCPUs (AMD EPYC).", "r²SCAN relaxation and search for lower states, in the DFT code (144 atoms): 256 s on 16 vCPUs (Intel Xeon 6975P-C)."]}